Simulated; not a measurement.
{"property": "nucleation of a metal on a surface: a small cluster, flat against heaped", "metal": "Ag", "atoms": 2, "substrate": "Mo(110)", "series": ["Ag clusters on Mo(110), by the number of atoms", "Clusters of 2 atoms on Mo(110), by the metal", "Clusters of 2 Ag atoms, by the substrate"], "slab": "The slab was cut from the bulk crystal, and its lowest 48 atoms are held. Its cell has 96 atoms.", "method": "Plane-wave PAW DFT, with a dipole correction, a 3×3 k-mesh and 0.15 eV of Gaussian smearing, from which the energies are extrapolated to none. r²SCAN+rVV10 (cutoff 450 eV) chose the structures. RPBE (420 eV) and PBEsol (420 eV) relaxed those again wherever they give a value, with no wider search. Each of these has its own lattice constant. In the DFT code each final energy had a search for lower electronic states with collinear spins, which doesn't try every magnetic order. There is no spin–orbit, zero-point or thermal term, and no vibrations were calculated. The free atom is in each method's lowest state, which needn't be the real atom's.", "search": "The learned potentials PET-MAD-S v1.6.0 and PET-OMat-S v1.0.0 (with D3) relaxed 200 random, grown and altered starts, and any that split or came within 4.3 Å of its periodic image was dropped. r²SCAN+rVV10 at 450 eV on a 2×2 k-mesh shifted off Γ began to relax 8 of their low structures, and went on with 5, of which 2 had the full settings. A potential also chose some of the relaxations' steps, but every structure here ends on DFT's own forces (at most 0.06 eV/Å, or 0.08 in the other relaxed methods).", "definitions": "A cluster is heaped if an atom sits on top of others, or stands over 1.2 Å above one and clearly further from the slab, so an upright one counts. Any other is called flat, and can be tilted, puckered or even three-dimensional. Either may be a saddle. One under which a bond of the slab has parted counts apart, as reacted. Reactions, alloying and defects weren't searched for. But for their difference, the energies are of the lower of flat and heaped, and a positive binding is a gain.", "known_errors": "This method missed our own marks against measurements. In r²SCAN+rVV10, dimers' binding on metals had a median error of 47% (0.09 eV; always guessing the measured median gives 34%), too strong in 6 of 14, with the right sign in 10 of 11 changes over 0.1 eV. Lone atoms' binding, nearly all on metals, had a median error of 26% (0.53 eV; always guessing the measured median gives 15%), too strong in 21 of 26, with the right sign in 48 of 62 changes over 0.1 eV. Whether the flat cluster of six is the lower gave the observed wetting in 50 of 59 pairs, and wrongly said 'wets' in 9 and 'does not wet' in 0, while guessing that metals alone are wetted gets 50. No nitride, silica or passivated face was among these. A search of twice the effort from another seed, on 25 random pairs of this sort, ended over 0.1 eV lower for 8 of 129 structures and as much higher for 1 (by at most 1.2 eV, or 11% of that one's binding against free atoms). It found 6 forms that the first hadn't, and missed 3. With a denser mesh (and a metal one layer thicker) or a wider sheet, the binding per atom of 12 clusters of four against free atoms moved by at most 0.09 eV (2%). Heaped less flat moved by at most 0.11 eV (10% of its mean size), but for one case whose new search missed the lowest heap, by 2.0 eV.", "energies_eV": {"binding per atom, against lone adatoms": {"r²SCAN+rVV10": 0.06, "RPBE": 0.02, "PBEsol": 0.07}, "binding of the last atom, against a lone adatom": {"r²SCAN+rVV10": 0.12, "RPBE": 0.04, "PBEsol": 0.13}, "energy per atom over the bulk metal": {"r²SCAN+rVV10": 0.04, "RPBE": -0.26, "PBEsol": -0.02}, "binding per atom, against free atoms": {"r²SCAN+rVV10": 3.13, "RPBE": 2.28, "PBEsol": 3.11}}, "agreement_on_the_sign": {"binding per atom, against lone adatoms": "too close to tell, as a value is within 0.04 eV of zero"}, "forms_not_found": {"heaped": "Of the heaped structures that r²SCAN+rVV10 followed, 2 became flat."}, "structures_in_r²SCAN+rVV10": {"surface_cell_ang": [[10.89, -7.7], [7.26, 10.27]], "flat": {"shape": "a line", "raised_atoms": 0, "distances_between_neighbours_ang": [2.96], "each_atom's_nearest_in_the_slab_ang": ["Mo 2.70, Mo 2.80", "Mo 2.70, Mo 2.80"], "heights_over_the_clean_slab's_highest_atom_but_H_ang": [2.21, 2.21], "largest_move_of_a_slab_atom_but_H_ang": 0.05, "bader_charge_e": -0.49, "atoms'_Hirshfeld_moments_muB": [0.0, 0.0], "moment_of_the_cell_muB": 0.0, "work_function_eV": 4.43, "binding_within_the_cluster_lifted_off_and_frozen_eV": 1.39, "binding_of_that_frozen_cluster_to_the_slab_eV": 4.87, "distance_to_its_periodic_image_ang": 9.6, "atoms_from_its_middle_ang": ["Ag -0.86 -1.21 0.00", "Ag 0.86 1.21 0.00"], "nearest_slab_atoms_ang": ["Mo 0.01 -0.01 -2.26", "Mo 1.85 2.59 -2.23", "Mo -1.83 -2.60 -2.23", "Mo -2.72 -0.01 -2.17", "Mo -0.90 2.57 -2.17", "Mo 2.74 -0.01 -2.17", "Mo 0.92 -2.58 -2.17"]}}, "lone_adatom": {"binding_against_the_free_atom_eV": {"r²SCAN+rVV10": 3.07, "RPBE": 2.25, "PBEsol": 3.04}, "in_r²SCAN+rVV10": {"each_atom's_nearest_in_the_slab_ang": ["Mo 2.73, Mo 2.73, Mo 3.09, Mo 3.10"], "heights_over_the_clean_slab's_highest_atom_but_H_ang": [2.19], "largest_move_of_a_slab_atom_but_H_ang": 0.04, "bader_charge_e": -0.24, "atoms'_Hirshfeld_moments_muB": [0.0], "moment_of_the_cell_muB": 0.0, "work_function_eV": 4.55}}, "free_atom's_unpaired_electrons": {"r²SCAN+rVV10": 1.0, "RPBE": 1.0, "PBEsol": 1.0}, "bulk_metal_cohesive_energy_eV": {"r²SCAN+rVV10": 3.17, "RPBE": 2.02, "PBEsol": 3.09}, "clean_slab_in_r²SCAN+rVV10": {"work_function_eV": 4.75}, "run_times": ["search for a cluster's structures on the learned potential PET-MAD-S v1.6.0, 2 runs (97 to 98 atoms): 124 to 186 s each on 8 vCPUs (AMD EPYC, Intel Xeon).", "search for a cluster's structures on the learned potential PET-OMat-S v1.0.0, 2 runs (97 to 98 atoms): 144 to 161 s each on 8 vCPUs (AMD EPYC, Intel Xeon).", "r²SCAN+rVV10 points of a first look at a cluster (first steps chosen on PET-MAD-S v1.6.0, corrected to them), in the DFT code, 4 runs (97 to 98 atoms): 159 to 439 s each on 8 vCPUs (AMD EPYC, AMD EPYC 9755).", "r²SCAN+rVV10 points of a first look at a cluster (first steps chosen on PET-OMat-S v1.0.0, corrected to them), in the DFT code, 6 runs (97 to 98 atoms): 278 to 422 s each on 8 vCPUs (AMD EPYC 9755, Intel Xeon).", "r²SCAN+rVV10 points that relax a cluster (first steps chosen on PET-MAD-S v1.6.0, corrected to them), in the DFT code, 4 runs (97 to 98 atoms): 93 to 315 s each on 8 vCPUs (AMD EPYC, AMD EPYC 9755).", "r²SCAN+rVV10 points that relax a cluster (first steps chosen on PET-OMat-S v1.0.0, corrected to them), in the DFT code, 2 runs (98 atoms): 776 to 1,022 s each on 8 vCPUs (AMD EPYC 9755).", "r²SCAN+rVV10 points that relax a cluster, with the search for lower states (first steps chosen on PET-MAD-S v1.6.0, corrected to them), in the DFT code, 3 runs (97 to 98 atoms): 834 to 1,364 s each on 32 vCPUs (AMD EPYC 9755, Intel Xeon).", "RPBE points that relax a cluster, with the search for lower states (first steps chosen on PET-MAD-S v1.6.0, corrected to them), in the DFT code, 2 runs (97 to 98 atoms): 273 to 537 s each on 32 vCPUs (AMD EPYC 9755, Intel Xeon).", "PBEsol points that relax a cluster, with the search for lower states (first steps chosen on PET-MAD-S v1.6.0, corrected to them), in the DFT code, 2 runs (97 to 98 atoms): 253 to 554 s each on 32 vCPUs (AMD EPYC, AMD EPYC 9755).", "r²SCAN+rVV10 single points of a cluster lifted off its slab, with the search for lower states, in the DFT code (2 atoms): 58 s on 8 vCPUs (AMD EPYC 9755).", "r²SCAN+rVV10 relaxation of a bulk metal in the DFT code, 2 runs (1 atoms): 8 to 9 s each on 8 vCPUs (AMD EPYC).", "r²SCAN+rVV10 relaxation of a clean slab (96 atoms): 973 s on 16 vCPUs (AMD EPYC).", "test of whether clusters break a slab's bonds, on the learned potential PET-MAD-S v1.6.0 (100 atoms): 80 s on 4 vCPUs (Intel Xeon).", "test of whether clusters break a slab's bonds, on the learned potential PET-OMat-S v1.0.0 (100 atoms): 51 s on 4 vCPUs (Intel Xeon).", "RPBE relaxation of a bulk metal in the DFT code, 2 runs (1 atoms): 7 to 8 s each on 8 vCPUs (AMD EPYC).", "RPBE relaxation of a clean slab, 2 runs (96 atoms): 52 to 406 s each on 16 vCPUs (AMD EPYC).", "PBEsol relaxation of a bulk metal in the DFT code, 2 runs (1 atoms): 7 to 8 s each on 8 vCPUs (AMD EPYC).", "PBEsol relaxation of a clean slab, 2 runs (96 atoms): 48 to 577 s each on 16 vCPUs (AMD EPYC).", "r²SCAN+rVV10 single point of a clean slab, with the search for lower states, in the DFT code (96 atoms): 891 s on 16 vCPUs (AMD EPYC).", "r²SCAN+rVV10 states of a free atom in the DFT code (1 atoms): 28 s on 8 vCPUs (AMD EPYC).", "RPBE single point of a clean slab, with the search for lower states, in the DFT code (96 atoms): 519 s on 16 vCPUs (AMD EPYC).", "RPBE states of a free atom in the DFT code (1 atoms): 10 s on 8 vCPUs (AMD EPYC).", "PBEsol single point of a clean slab, with the search for lower states, in the DFT code (96 atoms): 446 s on 16 vCPUs (AMD EPYC).", "PBEsol states of a free atom in the DFT code (1 atoms): 9 s on 8 vCPUs (AMD EPYC)."]}